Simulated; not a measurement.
{"subject": "a clean grain boundary", "material": "IrAl (CsCl type)", "boundary": "Σ25 (534)[11-2] symmetric tilt boundary", "method": "Plane-wave PAW DFT in our DFT code, at 0 K, without vibrations or spin–orbit coupling. The cell is a periodic bicrystal of 108 atoms, with two equivalent boundaries about 12 Å apart. r²SCAN relaxed its atoms (to 0.01 eV/Å, from a shaken start in place of the program's test for saddles) and its third vector, with the other two held at r²SCAN's bulk lattice. The boundary's energy is the bicrystal's excess over the perfect crystal, on the same k-points in the plane. The work of separation is the energy to part one boundary into two faces in the same repeat, so it has no plastic work and no larger reconstruction. The faces are as the cut leaves them, and may keep part of the boundary. r²SCAN relaxed the faces on a coarser mesh, and their energy is on the bicrystal's. The values in PBEsol and RPBE are single points on r²SCAN's structures, scaled evenly to each method's own bulk volume. The bicrystal's mesh has 52 k-points, a Gaussian smearing of 0.15 eV is extrapolated to none, and the smooth cutoff's middle is 570 eV in r²SCAN, 450 eV in PBEsol and 450 eV in RPBE. The search for lower electronic states was on for these energies.", "search": "Potentials only proposed the structures. 1,393 trials, many with annealing, varied the grains' slide and the boundary's number of atoms, in repeats of up to 2 coincidence cells, at the crystal's own composition. Most ran on the learned potential NEP89, and the learned potential PET-MAD ranked the best. The first two searches, which were independent, ended on the same energy. r²SCAN relaxed 4 candidates, and this is the lowest that ended soundly, or the simplest within 0.003 J/m² plus 0.7% of it. The cut is the weakest that the potential found among 106 flat and wavy ones, with the two weakest compared in r²SCAN.", "lab_check": "Our energies of conducting compounds' boundaries have no lab check, as we found no usable measurement.", "our_tests": "These are of samples from all our crystals. Of 62 boundaries searched again, about three times as long and from other seeds, 4 fell by 3 to 5% in energy and no other by over 1%. In 30, grains 1.7 times as thick changed the energy by 1.3% on average (at most 6.5%), and the excess volume by 0.03 Å (10% of its mean). Relaxing 13 again, with no symmetry and the program's own tolerances and test for saddles, left 12 within 0.5%, while one grain of the other transformed. On six, VASP's r²SCAN was within 3% of our DFT code's in the work of separation, and in the energy within 4%, or 0.003 J/m² for a twin of 0.02.", "doubts": ["Its work of separation is an upper bound, as a larger repeat or a further search may find a weaker cut."], "geometry": {"relation": "The upper grain is the lower one turned by 180° about the boundary's normal.", "disorientation_deg": 51.7, "lower_grain's_directions": {"x": "[11-2]", "y": "[-571]"}, "r²SCAN_lattice_constants_A": [2.994, 2.994, 2.994], "in_series": ["symmetric tilt about [11-2], at 156.9° (the tilt angle, which is 0° on (1-10))"]}, "boundary_energy_J_m2": {"r²SCAN": 1.618, "PBEsol": 1.554, "RPBE": 1.37}, "work_of_separation_J_m2": {"r²SCAN": 3.43, "PBEsol": 3.62, "RPBE": 2.8}, "agreement": "The methods agree on the sign of the boundary's energy, and span 15% of r²SCAN's value. The methods agree on the sign of the work of separation, and span 24% of r²SCAN's value.", "r²SCAN_form": {"about": "A bond joins unlike atoms within 3.24 Å, so any between like atoms go uncounted. An atom is disturbed if its nearest shells, of twelve or more atoms, lie, as a root mean square, over a tenth of the shortest bond from their places in either grain. A hole's radius is the distance from its middle to the nearest nucleus. Counts are for one boundary.", "excess_volume_A3_per_A2": 0.43, "repeat_in_coincidence_cells": 1, "repeat's_area_A2": 63.4, "the_boundary's_plane_is": "no mirror or glide plane", "disturbed_atoms_per_nm2": 33.1, "net_bonds_missing_per_nm2": 14.2, "bonds_cut_in_separation_per_nm2": 23.7, "shortest_distances_A": {"bicrystal": {"Al–Al": 2.47, "Al–Ir": 2.44, "Ir–Ir": 2.57}, "bulk": {"Al–Al": 2.99, "Al–Ir": 2.59, "Ir–Ir": 2.99}}, "roomiest_hole's_radius_A": {"bicrystal": 2.11, "bulk": 1.67}}, "r²SCAN_sites": {"about": "The 12 most disturbed of the boundary's unlike sites, and then the bulk's.", "columns": ["element", "height_over_the_boundary_A", "in_each_repeat", "bonds", "shortest_bond_A", "mean_bond_A", "voronoi_volume_A3", "bader_charge_e"], "rows": [["Ir", 0.19, 1, 6, 2.46, 2.55, 14.0, -2.41], ["Al", 0.14, 1, 6, 2.45, 2.56, 14.2, 2.19], ["Al", 0.24, 1, 9, 2.56, 2.84, 17.1, 2.08], ["Ir", 0.21, 1, 8, 2.63, 2.69, 15.3, -2.35], ["Al", 0.14, 1, 8, 2.58, 2.73, 15.6, 2.14], ["Ir", 0.8, 1, 8, 2.53, 2.69, 15.9, -2.76], ["Al", -1.02, 1, 7, 2.5, 2.66, 14.0, 2.14], ["Ir", -1.12, 1, 7, 2.44, 2.62, 13.8, -2.25], ["Ir", 1.45, 1, 7, 2.47, 2.62, 13.8, -2.22], ["Al", 1.43, 1, 7, 2.47, 2.58, 13.3, 2.2], ["Al", -1.15, 1, 7, 2.53, 2.71, 15.4, 2.08], ["Ir", -1.27, 1, 7, 2.53, 2.63, 14.6, -2.12], ["Ir", "bulk", null, 8, 2.59, 2.59, 13.4, -2.33], ["Al", "bulk", null, 8, 2.59, 2.59, 13.4, 2.33]]}, "r²SCAN_other_forms": [{"repeat_in_coincidence_cells": 2, "boundary_energy_J_m2": 1.71, "excess_volume_A3_per_A2": 0.49}, {"repeat_in_coincidence_cells": 1, "boundary_energy_J_m2": 1.756, "excess_volume_A3_per_A2": 0.53}], "r²SCAN_structure": {"about": "The relaxed bicrystal, in Cartesian Å. One boundary lies at z = 11.86, and the other at about 0.", "cell": [[7.333, 0.0, 0.0], [-2.444, 8.642, 0.0], [0.0, 0.0, 23.729]], "atoms": ["Al 4.26 6.46 0.14", "Al 0.69 8.42 0.14", "Ir 5.51 4.20 0.19", "Ir 1.92 2.10 0.21", "Al 0.73 4.45 0.24", "Ir 5.63 0.13 0.80", "Al 4.34 2.33 1.43", "Ir -0.55 6.59 1.45", "Al 0.68 0.26 1.63", "Ir 3.05 4.58 1.65", "Al 1.93 6.81 2.00", "Ir -0.51 2.52 2.11", "Ir 3.10 0.43 2.56", "Al 5.54 4.72 2.60", "Al 1.87 2.69 2.87", "Ir 4.33 6.98 2.95", "Al 5.60 0.59 3.29", "Ir 0.68 4.92 3.41", "Al -0.56 7.15 3.85", "Ir 4.33 2.83 3.86", "Al 3.09 5.08 4.18", "Ir 0.68 0.76 4.22", "Al -0.53 3.01 4.59", "Ir 1.91 7.35 4.62", "Al 3.11 0.92 5.08", "Ir 5.53 5.25 5.09", "Al 4.34 7.50 5.48", "Ir 1.90 3.16 5.50", "Al 0.68 5.42 5.87", "Ir 5.58 1.10 5.88", "Ir -0.55 7.65 6.35", "Al 4.32 3.35 6.37", "Ir 3.11 5.60 6.75", "Al 0.68 1.26 6.76", "Ir -0.55 3.54 7.12", "Al 1.92 7.83 7.14", "Ir 3.12 1.41 7.60", "Al 5.54 5.77 7.67", "Ir 4.37 7.99 8.02", "Al 1.89 3.68 8.06", "Al 5.58 1.59 8.36", "Ir 0.68 5.93 8.40", "Ir 4.32 3.85 8.83", "Al -0.56 8.18 9.01", "Ir 0.68 1.75 9.27", "Al 3.13 6.06 9.41", "Al -0.54 4.01 9.63", "Ir 1.93 8.31 9.63", "Al 3.06 1.93 10.16", "Ir 5.52 6.26 10.19", "Ir 1.91 4.14 10.60", "Al 4.44 8.49 10.71", "Ir 5.53 2.11 10.75", "Al 0.63 6.46 10.84", "Al 0.63 2.18 12.00", "Al 4.19 0.22 12.01", "Ir -0.62 4.44 12.05", "Ir 2.97 6.54 12.07", "Al 4.16 4.19 12.10", "Ir -0.74 8.52 12.66", "Al 0.55 6.31 13.30", "Ir 5.44 2.05 13.32", "Al 4.21 8.38 13.50", "Ir 1.83 4.07 13.51", "Al 2.95 1.84 13.86", "Ir 5.39 6.12 13.98", "Ir 1.79 8.21 14.43", "Al -0.65 3.92 14.47", "Al 3.02 5.95 14.73", "Ir 0.56 1.66 14.82", "Al -0.71 8.05 15.16", "Ir 4.21 3.72 15.27", "Al 5.45 1.49 15.72", "Ir 0.56 5.82 15.72", "Al 1.79 3.56 16.05", "Ir 4.21 7.89 16.08", "Al 5.42 5.63 16.45", "Ir 2.98 1.29 16.48", "Al 1.78 7.72 16.95", "Ir -0.64 3.39 16.95", "Al 0.55 1.15 17.35", "Ir 2.99 5.48 17.36", "Al 4.21 3.22 17.73", "Ir -0.69 7.54 17.75", "Ir 5.43 0.99 18.21", "Al 0.57 5.29 18.24", "Ir 1.78 3.04 18.61", "Al 4.21 7.38 18.63", "Ir 5.44 5.10 18.99", "Al 2.97 0.81 19.01", "Ir 1.77 7.24 19.46", "Al -0.65 2.87 19.53", "Ir 0.52 0.65 19.89", "Al 2.99 4.96 19.92", "Al -0.69 7.05 20.23", "Ir 4.21 2.71 20.26", "Ir 0.57 4.80 20.69", "Al 5.45 0.46 20.87", "Ir 4.21 6.89 21.13", "Al 1.76 2.59 21.27", "Al 5.43 4.63 21.49", "Ir 2.96 0.33 21.49", "Al 1.83 6.71 22.03", "Ir -0.63 2.38 22.05", "Ir 2.98 4.50 22.46", "Al 0.45 0.15 22.57", "Ir -0.64 6.53 22.61", "Al 4.26 2.18 22.70"]}, "run_times": ["search for the boundary's low forms, on the learned potential NEP89 (in LAMMPS) and the learned potential PET-MAD, 2 runs: 951 to 1,108 s each on 16 vCPUs (AMD EPYC, Intel Xeon).", "r²SCAN relaxation of the bulk, in our DFT code (2 atoms): 16 s on 16 vCPUs (AMD EPYC).", "r²SCAN relaxation of one form of the boundary, with single points of it and of the perfect crystal, in our DFT code, 3 runs (108 to 112 atoms): 603 to 956 s each on 16 vCPUs (AMD EPYC, Intel Xeon).", "r²SCAN relaxation of one form of the boundary, with single points of it and of the perfect crystal, in our DFT code (228 atoms): 897 s on 32 vCPUs (AMD EPYC).", "r²SCAN single points of the bicrystal and the perfect crystal, in our DFT code, 3 runs (108 to 228 atoms): 1,388 to 2,334 s each on 32 vCPUs (AMD EPYC, Intel Xeon).", "search for the weakest cut, on the learned potential PET-MAD (108 atoms): 120 s on 16 vCPUs (AMD EPYC).", "r²SCAN relaxation and single point of the cleaved cell, in our DFT code, 2 runs (108 atoms): 913 to 1,048 s each on 32 vCPUs (AMD EPYC).", "PBEsol relaxation of the bulk, in our DFT code (2 atoms): 14 s on 16 vCPUs (AMD EPYC).", "PBEsol single points of the bicrystal and the perfect crystal, in our DFT code (108 atoms): 703 s on 16 vCPUs (AMD EPYC).", "PBEsol single point of the cleaved cell, in our DFT code (108 atoms): 240 s on 32 vCPUs (Intel Xeon).", "RPBE relaxation of the bulk, in our DFT code (2 atoms): 12 s on 16 vCPUs (AMD EPYC).", "RPBE single points of the bicrystal and the perfect crystal, in our DFT code (108 atoms): 558 s on 16 vCPUs (AMD EPYC).", "RPBE single point of the cleaved cell, in our DFT code (108 atoms): 323 s on 32 vCPUs (AMD EPYC).", "r²SCAN single points of the bicrystal and the perfect crystal, in our DFT code, in which at least one calculation stopped for want of memory: 2,013 s on 32 vCPUs (AMD EPYC)."]}